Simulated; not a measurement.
{"formula": "Ba3(VO)2(PO4)4", "space_group": "P-1", "property": "band gap", "method": {"name": "HSE06, without phonons or spin–orbit coupling, but for the values that name the coupling", "program": "dft", "known_error": "In our tests on 25 oxides of early transition metals to which it gave 2 to 4 eV, HSE06 missed the measured gap, mostly an edge of absorption, by 0.4 eV on average, and was usually too wide."}, "notes": ["Coordinates of k are in the reciprocal axes of the conventional cell."], "structure": {"cell": {"a": 4.747, "b": 8.826, "c": 9.494, "alpha": 89.07, "beta": 77.82, "gamma": 79.05}, "sites": [["Ba", "1a", 0, 0, 0], ["Ba", "2i", 0.421, 0.7863, 0.412], ["V", "2i", 0.2522, 0.5998, 0.7682], ["P", "2i", 0.1906, 0.6288, 0.1348], ["P", "2i", 0.2879, 0.1492, 0.2873], ["O", "2i", -0.0031, 0.7548, 0.2378], ["O", "2i", 0.0055, 0.2041, 0.2263], ["O", "2i", 0.0543, 0.4826, 0.1317], ["O", "2i", 0.2042, 0.1006, 0.4431], ["O", "2i", 0.2399, 0.5433, 0.6098], ["O", "2i", 0.2689, 0.6865, 0.9831], ["O", "2i", 0.4417, 0.2886, 0.2932], ["O", "2i", 0.4748, 0.575, 0.1959], ["O", "2i", 0.4717, 0.0162, 0.1895]], "relaxed_in": "r²SCAN", "starting_structure": "a guess, made by putting other elements into another crystal's structure, and relaxing or resizing it with learned potentials"}, "values": {"band_gap_eV": 3.22, "gap_type": "indirect, but nearly direct", "valence_top_at": "zone-boundary point k = (0, 0.5, 0)", "conduction_bottom_at": "zone-boundary point k = (0, 0, 0.5)", "least_direct_gap_eV": 3.23, "least_direct_gap_at": "zone-boundary point k = (0, 0.5, 0)", "band_gap_with_spin_orbit_eV": 3.22}, "ground_state": {"method": "r²SCAN", "program": "dft", "energy_above_hull_meV_per_atom": 0, "band_gap_eV": 1.99, "magnetic_order": "none"}, "notes_on_the_results": {"notes": ["Spin–orbit coupling doesn't change the gap in r²SCAN on this structure, and so is taken not to change HSE06's."]}, "run_times": {"this_property": ["HSE06 single point with band energies (27 atoms, 36 k-points, bands at 5 k-points): 24 s on 32 vCPUs (AMD EPYC).", "r²SCAN+SOC single point with band energies (27 atoms, 36 k-points, with a search for the band edges over many further k-points): 37 s on 16 vCPUs (AMD EPYC).", "Together these used 23 vCPU-minutes.", "Of these, the runs added for a study of the band edges with spin–orbit coupling (methods run: r²SCAN+SOC) used 9.9 vCPU-minutes.", "A calculation may also rest on runs that weren't added for it."]}}